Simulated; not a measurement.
{"formula": "Ba4Ir3TaO12", "space_group": "R-3m", "property": "effective masses", "method": {"name": "r²SCAN without spin–orbit coupling or phonons, as the bare bands' conductivity masses, averaged over each edge's carriers at 300 K", "program": "The DFT code and BoltzTraP2 26.3.1"}, "notes": ["A carrier's mass is the harmonic mean over directions.", "The distance to the next band is the least at one k-point, among the states within 0.1 eV of the edge.", "Spin–orbit coupling on its heavy atoms can change the masses markedly.", "Coordinates of k are in the reciprocal axes of the conventional cell."], "caution": "Some of these results are doubtful; see the notes after them.", "values": {"electron_mass_mₑ": 0.87, "electron_masses_by_direction_mₑ": {"in the ab plane": 1.7, "along c": 0.44}, "electron_density_of_states_mass_mₑ": 0.99, "effective_density_of_conduction_states_at_300_K_per_cm3": 2.5e+19, "conduction_bottom_at": "Γ", "distance_to_the_next_conduction_band_eV": 1.94, "hole_mass_mₑ": 2.4, "hole_masses_by_direction_mₑ": {"in the ab plane": 2.2, "along c": 2.7}, "hole_density_of_states_mass_mₑ": 4.7, "effective_density_of_valence_states_at_300_K_per_cm3": 2.6e+20, "valence_top_at": "zone-boundary point k = (0, 0.5, 1)", "distance_to_the_next_valence_band_eV": 0.15}, "structure": {"cell": {"a": 5.784, "c": 28.613}, "sites": [["Ba", "6c", 0, 0, 0.2145], ["Ba", "6c", 0, 0, 0.3706], ["Ir", "3a", 0, 0, 0], ["Ir", "6c", 0, 0, 0.0877], ["Ta", "3b", 0, 0, 0.5], ["O", "18h", 0.1598, 0.8402, 0.9563], ["O", "18h", 0.1632, 0.8368, 0.5394]], "relaxed_in": "r²SCAN", "starting_structure": "a guess, made by putting other elements into another crystal's structure, and relaxing or resizing it with learned potentials"}, "ground_state": {"method": "r²SCAN", "program": "dft", "energy_above_hull_meV_per_atom": 0, "magnetic_order": "none"}, "notes_on_the_results": {"notes": ["The gap of these bands, 0.36 eV, is well under HSE06's with spin–orbit coupling, 1.21, so their edges may be other states than the real ones, or have other shapes.", "The remaining notes are on the crystal's structure and ground state.", "In r²SCAN, a gap as narrow as this crystal's is often half the real one, or less."], "on_the_method": {"known_error": "These bands' gap is far from HSE06's, which our tests don't cover, and a light band's mass can then be off by a factor of two or more."}}, "run_times": {"this_property": ["r²SCAN single point with band energies, 5 runs (20 atoms, 108 k-points): from 7 s (bands at 28 k-points) to 31 s (bands at 320 k-points) on 16 vCPUs (AMD EPYC), summing to 94 s.", "r²SCAN single point with band energies, 2 runs (20 atoms, 108 k-points): 14 s (bands at 1 k-point) and 19 s (bands at 12 k-points) on 4 vCPUs (AMD EPYC).", "BoltzTraP2, band interpolation and Boltzmann transport (20 atoms, 5 bands, 348 irreducible k-points): 11 s on 4 vCPUs (Intel Xeon).", "Together these used 28 vCPU-minutes."]}}